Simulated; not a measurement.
{"material": "I4/mmm TiAl₃(112) on R-3 BaSnF₆(10-10)", "family": "metals on semiconductors and insulators", "design": {"substrate": "BaSnF6", "film": "TiAl3", "fit": 1}, "method": "One abrupt interface between two stoichiometric slabs in vacuum, at 0 K, with the film strained to the substrate. Indices are on the axes of each space group's standard setting. Each crystal was relaxed beforehand in r²SCAN+rVV10 in VASP. The learned potential PET-MAD ranked its faces and endings, and with D3 chose the arrangement, and but for magnetic metals and some other magnets set the film's thinning and inner displacements and each slab's far face, which DFT holds as they are. r²SCAN+rVV10 in our DFT code (PAW, 480 eV, dipole correction) relaxed up to 6 Å on each side of the interface, and the same atoms of each slab alone, for up to three pairs of endings. The values are those of the pair with the highest work of separation less the cost of its two cuts, which is the potential's less what the bare slabs gain in DFT. Band edges are those of the unstrained bulk crystals in HSE06, plus any spin–orbit shift from r²SCAN in VASP, lined up by the atoms' potentials in each slab's middle, and followed to the interface along any field there.", "check_against_measurements": {"summary": "The barriers were compared with published measurements on 249 pairs, whatever face was measured and with a pair's two barriers related by its measured gap, and were 0.45 eV off for electrons and 0.53 for holes (root mean square), with the largest misses on wide gaps. Their differences between two substrates under one metal beat predicting none, though for electrons only narrowly without the gaps of over 5 eV, but those between two metals on one substrate didn't: they were 0.44 eV off against 0.38, though 70% of those measured at 0.2 eV or more had the right sign. The works were compared with those of 62 pairs, mostly from liquid drops on ceramics or glass and then raised by 28% (the median by which the solid metals' calculated surface energies exceed their liquids' measured surface tensions), and were 0.76 J/m² too high on average, most of all on nitrides, SiC and diamond, and their differences were worse than predicting none (1.04 against 0.54 J/m²). The dipole is unchecked. Where two metals' barriers were calculated to differ by 0.65 eV or more, the measured difference was typically a third of that, so a ranking of metals is the calculation's, and may not hold in real contacts. The 25 electron barriers that were calculated at 0.6 eV or less, with 1.5 eV or more for holes, were 0.5 eV too low on average. About a fifth of the library was added after this comparison: most of its magnets, ordered alloys and semimetals, every crystal of over 24 atoms, and those with Pr, Nd or a noble gas. Eleven electron barriers with those metals, seven of them Cr's, were then 0.77 eV off, or 0.43 without Cr on BN, which was 2.2 eV too low. Three more were stopped unfinished.", "properties": {"electron barrier": {"bar": "missed, with an error in a change of substrate of 0.63 eV, against a bar of 0.40 and 1.31 for predicting no change", "least_change_taken_as_resolved": "0.65 eV"}, "hole barrier": {"bar": "missed, with an error in a change of substrate of 0.80 eV, against a bar of 0.40 and 1.71 for predicting no change", "least_change_taken_as_resolved": "0.8 eV"}}, "failed": {"a barrier's change between two metals on one substrate": "an error of 0.44 eV, against a bar of 0.40 and 0.38 for predicting no change", "work of separation": "an error in a change of 1.04 J/m², against a bar of 0.45 and 0.54 for predicting no change"}}, "known_limit": "Against measurements of liquid metals on crystals with a gap, this method's works of separation did worse than predicting no change. They are those of ideal, clean faces, and can be many times the measured ones, above all on diamond, SiC and nitrides.", "warnings": ["Nothing tests how far the two crystals would react in time, or whether this interface could be grown. Other faces, endings or oxygen contents can give very different values."], "caution": "Some of these results are doubtful; see the notes after them.", "substrate": {"formula": "BaSnF6", "space_group": "R-3", "lattice_lengths_A": [7.32, 7.32, 7.318], "face": "(10-10)", "cells_in_the_ending": 1, "outer_planes_before_relaxing": "F, F at 0.4 Å, F at 1.1 Å, BaSn at 1.5 Å (the cut goes through a plane of F₂, and leaves it partly filled, with F)", "on_the_relaxed_bare_face": "each element's outermost atom lies at a depth of 0.0 Å for F, 1.4 Å for Sn and 1.6 Å for Ba", "hse06_gap_eV": 7.75, "r2scan_rvv10_gap_without_spin_orbit_coupling_eV": 6.27, "spin_orbit_coupling_included": true, "bare_ionisation_energy_eV": 11.17, "bare_electron_affinity_eV": 3.42}, "film": {"formula": "TiAl3", "space_group": "I4/mmm", "lattice_lengths_A": [3.816, 3.816, 8.548], "face": "(112)", "cells_in_the_ending": 1, "outer_planes_before_relaxing": "TiAl₃, TiAl₃ at 2.3 Å", "on_the_relaxed_bare_face": "each element's outermost atom lies at a depth of 0.0 Å for Al and 0.2 Å for Ti", "note": "The lattice lengths are the unstrained crystal's, and the bare levels the strained film's.", "bare_work_function_eV": 4.22}, "fit": "2 cells of TiAl₃(112) on 1 of BaSnF₆(10-10), with [3-1-1] along [0001], in 53.6 Å² and 120 atoms; the film is strained by +2.4% and −4.1% in the plane and −0.1% along its normal", "values": {"electron_barrier_eV": 1.3, "hole_barrier_eV": 6.45, "work_of_separation_J_per_m2": 1.31, "shortest_distance_across_A": 1.77, "interface_dipole_eV": -0.5}, "standard_errors": {}, "definitions": {"electron_barrier_eV": "The substrate's conduction edge less the Fermi level.", "hole_barrier_eV": "The Fermi level less the substrate's valence edge.", "work_of_separation_J_per_m2": "The energy to part the interface into two relaxed slabs, with the film still strained.", "shortest_distance_across_A": "The shortest distance between an atom of the substrate and one of the film.", "interface_dipole_eV": "How far joining raises the film's levels against the substrate's, from where a common vacuum level puts them."}, "search": ["the learned potential PET-MAD, with D3's dispersion, relaxed 32 placings, and has a work of separation of 1.45 J/m² for this one", "BaSnF₆ ends, before relaxing and in one cell of its face, in F, F at 0.4 Å, F at 1.1 Å, BaSn at 1.5 Å (the cut goes through a plane of F₂, and leaves it partly filled, with F)", "TiAl₃ ends, before relaxing and in one cell of its face, in TiAl₃, TiAl₃ at 2.3 Å"], "other_endings": [], "bonding": "shortest distance across 1.77 Å (Al–F, the film's atom first); contacts within 1.17 times their covalent radii and 0.7 Å of both atoms' shortest: Al–F 1.9 per nm² at 1.77 Å, Ti–F 3.7 per nm² at 1.85–1.88 Å", "structure": {"cell_A": [[7.318, 0.0, 0.0], [0.0, 7.32, 0.0], [0.0, 0.0, 48.0]], "symbols": "F F F Ba Sn F F F F F F Ba Sn F F F F F F Ba Sn F F F F F F Ba Sn F F F F F F Ba Sn F F F F F F Ba Sn F F F F F F Ba Sn F F F F F F Ba Sn F F F F F F Ba Sn F F F Ti Al Al Al Ti Al Al Al Ti Al Al Al Ti Al Al Al Ti Al Al Al Ti Al Al Al Ti Al Al Al Ti Al Al Al Ti Al Al Al Ti Al Al Al Ti Al Al Al Ti Al Al Al", "substrate_atoms": 72, "positions_from_the_learned_potential_A": [[4.75, 7.03, 7.39], [0.14, 1.07, 7.75], [0.07, 5.91, 8.47], [2.41, 7.28, 8.98], [6.12, 0.06, 8.77], [4.87, 1.55, 9.25], [7.18, 3.29, 9.58], [2.46, 4.73, 9.8], [4.92, 6.19, 9.88], [7.25, 0.45, 10.37], [2.41, 2.18, 10.45], [4.91, 3.66, 11.02], [1.2, 3.68, 10.94], [0.05, 5.21, 11.42], [2.44, 6.92, 11.64], [4.85, 1.09, 12.02], [0.04, 2.61, 12.15], [2.48, 4.05, 12.4], [4.88, 5.83, 12.73], [7.3, 0.03, 13.09], [3.65, 0.0, 13.15], [2.43, 1.5, 13.53], [4.87, 3.24, 13.76], [0.01, 4.75, 14.15], [2.43, 6.23, 14.25], [4.89, 0.42, 14.64], [0.01, 2.16, 14.87], [2.44, 3.66, 15.25], [6.1, 3.66, 15.25], [4.87, 5.16, 15.64], [7.31, 6.9, 15.87], [2.45, 1.09, 16.26], [4.87, 2.57, 16.36], [0.01, 4.08, 16.75], [2.45, 5.82, 16.98], [4.88, 0.0, 17.37], [1.22, 0.0, 17.37], [7.31, 1.5, 17.75], [2.43, 3.24, 17.99], [4.89, 4.75, 18.37], [7.31, 6.23, 18.47], [2.45, 0.42, 18.86], [4.89, 2.16, 19.09], [7.32, 3.66, 19.48], [3.66, 3.66, 19.48], [2.43, 5.16, 19.87], [4.87, 6.9, 20.1], [0.01, 1.09, 20.49], [2.43, 2.57, 20.59], [4.89, 4.08, 20.97], [0.04, 5.81, 21.24], [2.46, 0.01, 21.54], [6.11, 7.3, 21.55], [4.9, 1.46, 22.07], [0.02, 3.27, 22.34], [2.49, 4.77, 22.69], [4.97, 6.24, 22.78], [0.07, 0.47, 23.01], [2.43, 2.12, 23.42], [4.88, 3.64, 23.72], [1.28, 3.68, 23.81], [0.05, 5.18, 24.19], [2.39, 6.89, 24.68], [4.75, 1.01, 25.12], [7.3, 2.66, 24.94], [2.53, 4.04, 25.28], [5.04, 5.64, 25.61], [7.2, 0.1, 25.51], [3.65, 7.01, 26.25], [1.41, 1.46, 27.25], [1.08, 5.96, 27.29], [4.62, 2.63, 27.25], [0.55, 2.16, 40.49], [6.2, 4.16, 40.61], [1.54, 4.94, 40.57], [3.33, 3.15, 40.57], [5.05, 3.0, 38.33], [6.85, 1.14, 38.25], [2.3, 2.08, 38.29], [0.47, 3.91, 38.29], [2.17, 3.78, 36.01], [0.34, 5.61, 36.01], [6.75, 2.87, 36.01], [1.26, 1.04, 36.01], [6.62, 4.57, 33.73], [1.13, 2.74, 33.73], [0.22, 7.32, 33.73], [5.71, 1.82, 33.73], [0.11, 1.69, 31.41], [5.58, 3.52, 31.49], [1.02, 4.45, 31.51], [2.84, 2.58, 31.45], [0.9, 6.12, 29.14], [2.57, 4.13, 29.27], [1.77, 1.56, 28.98], [7.28, 3.44, 29.31], [4.21, 5.82, 40.49], [2.54, 0.5, 40.61], [5.2, 1.28, 40.57], [6.99, 6.81, 40.57], [1.39, 6.66, 38.33], [3.19, 4.8, 38.25], [5.96, 5.74, 38.29], [4.13, 0.25, 38.29], [5.83, 0.12, 36.01], [4.0, 1.95, 36.01], [3.09, 6.53, 36.01], [4.92, 4.7, 36.01], [2.96, 0.91, 33.73], [4.79, 6.4, 33.73], [3.88, 3.66, 33.73], [2.05, 5.48, 33.73], [3.76, 5.36, 31.42], [1.93, 7.19, 31.46], [4.67, 0.79, 31.47], [6.5, 6.25, 31.49], [4.61, 2.53, 29.06], [6.25, 0.51, 29.27], [5.48, 5.24, 29.23], [3.62, 7.11, 29.2]], "relaxed_positions_A": [[4.75, 7.03, 7.39], [0.14, 1.07, 7.75], [0.07, 5.91, 8.47], [2.41, 7.28, 8.98], [6.12, 0.06, 8.77], [4.87, 1.55, 9.25], [7.18, 3.29, 9.58], [2.46, 4.73, 9.8], [4.92, 6.19, 9.88], [7.25, 0.45, 10.37], [2.41, 2.18, 10.45], [4.91, 3.66, 11.02], [1.2, 3.68, 10.94], [0.05, 5.21, 11.42], [2.44, 6.92, 11.64], [4.85, 1.09, 12.02], [0.04, 2.61, 12.15], [2.48, 4.05, 12.4], [4.88, 5.83, 12.73], [7.3, 0.03, 13.09], [3.65, 0.0, 13.15], [2.43, 1.5, 13.53], [4.87, 3.24, 13.76], [0.01, 4.75, 14.15], [2.43, 6.23, 14.25], [4.89, 0.42, 14.64], [0.01, 2.16, 14.87], [2.44, 3.66, 15.25], [6.1, 3.66, 15.25], [4.87, 5.16, 15.64], [7.31, 6.9, 15.87], [2.45, 1.09, 16.26], [4.87, 2.57, 16.36], [0.01, 4.08, 16.75], [2.45, 5.82, 16.98], [4.88, 0.0, 17.37], [1.22, 0.0, 17.37], [7.31, 1.5, 17.75], [2.43, 3.24, 17.99], [4.89, 4.75, 18.37], [7.31, 6.23, 18.47], [2.45, 0.42, 18.86], [4.89, 2.16, 19.09], [7.32, 3.66, 19.48], [3.66, 3.66, 19.48], [2.43, 5.16, 19.87], [4.87, 6.9, 20.1], [0.01, 1.09, 20.49], [2.43, 2.57, 20.59], [4.89, 4.08, 20.97], [0.02, 5.83, 21.22], [2.45, 0.02, 21.66], [6.09, 7.32, 21.57], [4.87, 1.5, 21.99], [0.01, 3.3, 22.28], [2.47, 4.77, 22.61], [4.92, 6.24, 22.72], [0.01, 0.5, 23.02], [2.41, 2.18, 23.37], [4.87, 3.65, 23.77], [1.25, 3.73, 23.76], [-0.0, 5.2, 24.15], [2.27, 6.93, 24.41], [4.75, 1.08, 24.8], [7.3, 2.68, 24.88], [2.52, 4.09, 25.21], [4.96, 5.75, 25.5], [7.12, 0.13, 25.57], [3.54, 7.2, 26.02], [1.3, 1.52, 27.31], [1.11, 6.01, 27.26], [4.92, 2.3, 27.22], [0.63, 2.1, 40.56], [6.28, 4.09, 40.68], [1.62, 4.88, 40.65], [3.41, 3.09, 40.65], [5.13, 2.94, 38.4], [6.92, 1.07, 38.33], [2.37, 2.02, 38.36], [0.55, 3.84, 38.36], [2.25, 3.72, 36.08], [0.42, 5.55, 36.08], [6.83, 2.8, 36.08], [1.34, 0.97, 36.09], [6.7, 4.5, 33.8], [1.21, 2.68, 33.8], [0.3, 7.25, 33.8], [5.79, 1.76, 33.81], [0.17, 1.63, 31.43], [5.63, 3.43, 31.55], [1.11, 4.38, 31.59], [2.9, 2.5, 31.5], [0.99, 6.06, 29.13], [2.68, 4.07, 29.31], [1.84, 1.52, 28.99], [7.35, 3.44, 29.39], [4.29, 5.76, 40.56], [2.62, 0.43, 40.68], [5.27, 1.22, 40.65], [7.06, 6.75, 40.65], [1.47, 6.6, 38.4], [3.26, 4.73, 38.33], [6.03, 5.68, 38.36], [4.21, 0.18, 38.36], [5.91, 0.06, 36.08], [4.08, 1.89, 36.08], [3.17, 6.46, 36.08], [5.0, 4.63, 36.09], [3.04, 0.84, 33.8], [4.87, 6.34, 33.8], [3.96, 3.59, 33.8], [2.13, 5.42, 33.81], [3.82, 5.29, 31.5], [1.97, 7.1, 31.53], [4.75, 0.72, 31.58], [6.57, 6.16, 31.56], [4.71, 2.44, 29.05], [6.25, 0.34, 29.4], [5.49, 5.13, 29.26], [3.64, 7.06, 29.35]], "largest_force_eV_per_A": 0.074}, "notes_on_the_results": {"warnings": ["BaSnF₆'s bare levels, and so the dipole, are those of its partly filled plane, and may be far from a real surface's. So may the line-up, where the crystals hardly bond.", "The joined cell has rearranged, moving an atom of F in BaSnF₆ by 1.9 Å, and another search could end elsewhere.", "The crystals have begun to react or mix, and the values include that. These atoms have lost at least half of their shortest bonds to their own crystal, and are bonded to the other: 1 F of BaSnF₆ (from Sn to Al) and 2 F of BaSnF₆ (from Sn to Ti)."]}, "run_times": ["structure search with the learned potential PET-MAD and D3 (120 atoms): 395 s on 16 vCPUs (AMD EPYC).", "r²SCAN+rVV10 potentials and edges of a bulk crystal in our DFT code (8 atoms): 6 s on 16 vCPUs (AMD EPYC).", "HSE06 band edges of a bulk crystal in our DFT code (8 atoms): 8 s on 16 vCPUs (AMD EPYC).", "r²SCAN+rVV10 relaxation of a slab in our DFT code, 3 runs (48 to 120 atoms): 32 to 297 s each on 16 vCPUs (AMD EPYC, Intel Xeon).", "r²SCAN+rVV10 single point of a slab in our DFT code, 3 runs (48 to 120 atoms): 13 to 106 s each on 16 vCPUs (AMD EPYC)."]}